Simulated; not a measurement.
{"property": "how strain changes a point defect's energies", "host": "bixbyite Y2O3", "formula": "Y2O3", "defect": "Al on a site of Y paired with Ge on a site of Y", "symbol": "Al_Y–Ge_Y", "method": "Plane-wave PAW DFT, in a supercell of 160 sites with one k-point away from Γ, Gaussian smearing of 0.01 eV and no symmetry, at 0 K and without vibrations, dispersion or spin–orbit coupling. Each charge starts from its own lowest site, structure and spin, which a search of many sites, rebonded shapes and random moves had found in r²SCAN and HSE06, without strain and with an older build. HSE06 relaxed the atoms to 0.005 eV/Å without strain, and to 0.01 at each strain of the series. DD-r²SCAN and r²SCAN each moved the atoms again, without strain. Each method has its own lattice and elastic constants, and its cutoff's middle is 510 eV in HSE06, 570 eV in DD-r²SCAN and 570 eV in r²SCAN. DD-r²SCAN is a dielectric-dependent global hybrid on r²SCAN, whose 26.7% of exact exchange is the inverse of r²SCAN's optical permittivity. Each relaxed cell was searched for lower electronic states. A strained one starts from the unstrained structure and magnetic order, so another form may come lower under strain. Dipoles come from the stress less the perfect supercell's, averaged over the defect's own symmetry. Charged formation energies have Kumagai and Oba's correction, with r²SCAN's static permittivity and its slope in the strain. Their dipoles take the band edge's own slope, in place of the program's estimated offset.", "known_error": "Against measurements, and as a share of their mean size, HSE06 missed the volumes of 12 dopants in Si, Ge, GaAs and diamond by 20% on average, the pressure shifts of 16 levels in Si, Ge, GaAs and InP by 19%, and the traceless dipoles of 6 defects in Si and diamond by 26%, with every clear sign right. Most of those levels' shifts are largely the band's own. No other host was checked, and so no oxide or nitride.", "definitions": "Strain and stress are positive in tension. The conventional cell's a lies along x and its b in the plane of x and y, and tensors are listed as xx, yy, zz, yz, xz and xy. The elastic dipole is minus the formation energy's slope in the strain, with the atoms' chemical potentials fixed. The relaxation volume is that energy's slope in the pressure, where 1 Å³ is 6.24 meV/GPa. It's the crystal's change of volume at a fixed number of sites. An atom's listed neighbours are only its nearest, and may leave out bonds that are over about a tenth longer. A charged defect's values depend on where its electrons go, and have the Fermi level tied to the valence band's top unless they name the conduction band. Where a strain splits either edge, dipoles and slopes take its mean, while the series takes the highest valence state and the lowest conduction one. Under biaxial strain the crystal is a film on the named plane with a free face, and under uniaxial stress a bar along the named direction with free sides, both by linear elasticity. Slopes are for the printed orientation under each equivalent plane or direction. The series takes at each sign the one that lowers the energy most, as if the defect could turn. Each charge is oriented and turned by itself, so the difference of two charges' printed slopes needn't be a level's. The values hold only for the printed form and its copies under the host's symmetry. Any form on an unlike site or along an unlike bond wasn't strained, though it can lie close in energy and have slopes of the other sign.", "notes": ["By the search it can also take the charge -5, -3, +2 and +3, at which it wasn't strained."], "host_crystal": {"space_group": "Ia-3", "a_b_c_Å": {"HSE06": [10.587, 10.587, 10.587], "DD-r²SCAN": [10.566, 10.566, 10.566], "r²SCAN": [10.609, 10.609, 10.609]}, "volume_per_atom_Å3": {"HSE06": 14.83, "DD-r²SCAN": 14.75, "r²SCAN": 14.93}, "bulk_modulus_GPa": {"HSE06": 149, "DD-r²SCAN": 156, "r²SCAN": 149}, "elastic_constants_in_HSE06_GPa": {"C11": 226, "C12": 110, "C44": 76}, "band_gap_eV": {"HSE06": 5.69, "DD-r²SCAN": 6.87, "r²SCAN": 4.67}, "gap_under_pressure_meV_per_GPa": {"HSE06": 28.9, "DD-r²SCAN": 29.2, "r²SCAN": 27.2}, "dipole_to_add_per_unit_charge_for_the_conduction_band_in_HSE06_eV": [4.3, 4.3, 4.3, 0.0, 0.0, 0.0]}, "states": [{"charge": 1, "net_spin_μB": 0, "structure_in_HSE06": {"point_group_within_0.1_Å": "1", "in_words": "One Al has 5 O at 1.84 to 2.05 Å, and lies 0.40 Å from a site of Y, which in the perfect crystal has 6 neighbours at a mean 2.28 Å. One Ge has 4 O at 1.77 to 1.82 Å, and lies 0.34 Å from a site of Y, which in the perfect crystal has 6 neighbours at a mean 2.28 Å. The host's other largest moves are O by 0.74 Å, O by 0.61 Å, O by 0.56 Å and O by 0.38 Å.", "nearest_atoms_Å": ["Al -1.45 -1.42 0.16", "Ge 1.45 1.43 -0.17", "O 0.80 0.31 -1.38", "O 2.63 2.48 -1.02", "O 0.58 2.51 1.00", "O 2.53 0.38 0.84", "O -2.66 -2.26 1.27", "O -0.57 -0.24 1.30", "O -2.36 -0.02 -0.90", "O -2.02 -2.60 -1.33", "O 0.02 -2.72 0.79"]}, "Bader_charges_and_volumes_in_HSE06": "Al +2.56 e and 4.0 Å³; Ge +2.47 e and 7.7 Å³; the perfect host's O -1.49 e and 16.2 Å³; the perfect host's Y +2.23 e and 12.8 Å³", "elastic_dipole_eV": {"HSE06": [-24.2, -16.7, -23.2, -3.0, -4.4, 3.7], "DD-r²SCAN": [-26.4, -18.5, -25.4, -3.2, -4.5, 4.0], "r²SCAN": [-24.8, -17.3, -23.8, -2.9, -4.2, 3.8]}, "relaxation_volume_Å3": {"HSE06": -23.0, "DD-r²SCAN": -24.1, "r²SCAN": -23.6}, "relaxation_volume_with_the_Fermi_level_at_the_conduction_band_Å3": {"HSE06": -18.4, "DD-r²SCAN": -19.4, "r²SCAN": -19.3}, "slopes_of_the_formation_energy": {"meV_per_%_of_biaxial_strain": {"(0 0 1)": {"HSE06": 182, "DD-r²SCAN": 195, "r²SCAN": 183}, "(0 1 0)": {"HSE06": 311, "DD-r²SCAN": 334, "r²SCAN": 312}, "(1 0 0)": {"HSE06": 162, "DD-r²SCAN": 175, "r²SCAN": 161}}, "meV_per_%_of_strain_under_uniaxial_stress": {"[1 1 0], [0 1 -1]": {"HSE06": 29, "DD-r²SCAN": 32, "r²SCAN": 29}, "[1 -1 0]": {"HSE06": 118, "DD-r²SCAN": 127, "r²SCAN": 120}, "[1 0 -1]": {"HSE06": 72, "DD-r²SCAN": 81, "r²SCAN": 75}, "[1 0 1]": {"HSE06": 177, "DD-r²SCAN": 189, "r²SCAN": 175}, "[0 1 1]": {"HSE06": 101, "DD-r²SCAN": 109, "r²SCAN": 99}}}}, {"charge": -1, "net_spin_μB": 0, "structure_in_HSE06": {"point_group_within_0.1_Å": "1", "in_words": "One Ge has 3 O at 1.89 to 2.03 Å, and lies 0.39 Å from a site of Y, which in the perfect crystal has 6 neighbours at a mean 2.28 Å. One Al has 4 O at 1.80 to 1.89 Å, and lies 0.38 Å from a site of Y, which in the perfect crystal has 6 neighbours at a mean 2.28 Å. The host's other largest moves are O by 0.81 Å, O by 0.53 Å, O by 0.45 Å and O by 0.45 Å.", "nearest_atoms_Å": ["Ge -1.25 -1.44 0.18", "Al 1.25 1.44 -0.18", "O 0.61 0.38 -1.48", "O 2.42 2.54 -1.05", "O 2.35 0.36 0.85", "O 0.30 2.59 0.99", "O -0.62 -0.24 1.49", "O -2.77 -2.27 1.20", "O -0.02 -2.84 1.00", "O -2.75 -2.85 -1.89"]}, "Bader_charges_and_volumes_in_HSE06": "Ge +1.32 e and 17.8 Å³; Al +2.55 e and 3.9 Å³", "elastic_dipole_eV": {"HSE06": [-6.4, -5.2, -7.8, -2.6, 0.6, 0.9], "DD-r²SCAN": [-7.3, -6.2, -9.2, -2.7, 0.8, 1.0], "r²SCAN": [-7.0, -5.8, -8.6, -2.5, 0.6, 0.9]}, "relaxation_volume_Å3": {"HSE06": -7.0, "DD-r²SCAN": -7.7, "r²SCAN": -7.7}, "relaxation_volume_with_the_Fermi_level_at_the_conduction_band_Å3": {"HSE06": -11.6, "DD-r²SCAN": -12.4, "r²SCAN": -12.1}, "slopes_of_the_formation_energy": {"meV_per_%_of_biaxial_strain": {"(0 0 1)": {"HSE06": 41, "DD-r²SCAN": 43, "r²SCAN": 42}, "(0 1 0)": {"HSE06": 91, "DD-r²SCAN": 102, "r²SCAN": 98}, "(1 0 0)": {"HSE06": 67, "DD-r²SCAN": 81, "r²SCAN": 74}}, "meV_per_%_of_strain_under_uniaxial_stress": {"[1 1 0]": {"HSE06": 5, "DD-r²SCAN": 6, "r²SCAN": 6}, "[1 -1 0]": {"HSE06": 27, "DD-r²SCAN": 29, "r²SCAN": 28}, "[1 0 -1]": {"HSE06": 43, "DD-r²SCAN": 51, "r²SCAN": 46}, "[1 0 1]": {"HSE06": 30, "DD-r²SCAN": 32, "r²SCAN": 32}, "[0 1 -1]": {"HSE06": -4, "DD-r²SCAN": 1, "r²SCAN": 0}, "[0 1 1]": {"HSE06": 58, "DD-r²SCAN": 64, "r²SCAN": 59}}}}], "levels": [{"transition": "(+1/-1)", "notes": ["These charges' lowest forms are different centres, on unlike sites, along unlike axes or with their parts exchanged. So this level and its shifts hold only if the defect can move from one to the other."], "above_the_valence_band_eV": {"HSE06": 3.64, "DD-r²SCAN": 4.46, "r²SCAN": 2.84}, "growth_of_its_distance_from_the_valence_band_meV_per_GPa": {"HSE06": 50, "DD-r²SCAN": 51, "r²SCAN": 50}, "growth_of_its_distance_from_the_conduction_band_meV_per_GPa": {"HSE06": -21, "DD-r²SCAN": -22, "r²SCAN": -23}}], "agreement_of_the_methods": "Each of the defect's volumes and slopes has 3 methods. Of the 21 that aren't close to zero, they agree on every sign, and their range is a median 7% of the largest size. They agree on the order of the charges' volumes.", "series_in_HSE06": {"hydrostatic_pressure": {"volume_change_%": [-1.5, 0.0, 1.5], "pressure_GPa": [2.31, 0.0, -2.16], "band_gap_eV": [5.75, 5.685, 5.621], "charge_+1": {"change_in_formation_energy_meV": [-334, 0, 306], "the_same_at_the_conduction_band_meV": [-269, 0, 241], "mean_distance_from_Al_to_its_5_nearest_O_Å": [1.936, 1.945, 1.956], "mean_distance_from_Ge_to_its_4_nearest_O_Å": [1.798, 1.8, 1.802]}, "charge_-1": {"change_in_formation_energy_meV": [-109, 0, 88], "mean_distance_from_Ge_to_its_3_nearest_O_Å": [1.98, 1.979, 1.979], "mean_distance_from_Al_to_its_4_nearest_O_Å": [1.835, 1.841, 1.847]}, "(+1/-1)_between_different_centres_above_the_valence_band_eV": [3.751, 3.639, 3.53]}, "biaxial_strain_on_(0 0 1)_unless_another_is_named": {"strain_%": [-2.0, -1.0, 0.0, 1.0, 2.0], "stress_GPa": [-4.82, -2.34, 0.0, 2.22, 4.31], "volume_change_per_unit_strain": 1.02, "band_gap_eV": [5.732, 5.714, 5.685, 5.617, 5.537], "rise_of_the_valence_top_beyond_its_mean_slope_meV": [33, 13, 0, 23, 56], "charge_+1": {"plane": ["(0 1 0)", "(0 1 0)", null, "(1 0 0)", "(1 0 0)"], "change_in_formation_energy_meV": [-618, -305, 0, 172, 329], "the_same_at_the_conduction_band_meV": [-571, -276, 0, 103, 181], "mean_distance_from_Al_to_its_5_nearest_O_Å": [1.928, 1.936, 1.945, 1.951, 1.956], "mean_distance_from_Ge_to_its_4_nearest_O_Å": [1.794, 1.797, 1.8, 1.801, 1.802]}, "charge_-1": {"plane": ["(0 1 0)", "(0 1 0)", null, "(0 0 1)", "(0 0 1)"], "change_in_formation_energy_meV": [-282, -121, 0, 8, -13], "mean_distance_from_Ge_to_its_3_nearest_O_Å": [1.982, 1.981, 1.979, 1.98, 1.981], "mean_distance_from_Al_to_its_4_nearest_O_Å": [1.829, 1.835, 1.841, 1.842, 1.843]}, "(+1/-1)_between_different_centres_above_the_valence_band_eV": [3.806, 3.731, 3.639, 3.557, 3.467]}, "uniaxial_stress_along_[1 1 0]_unless_another_is_named": {"strain_%": [-1.0, 0.0, 1.0], "stress_GPa": [-1.86, 0.0, 1.8], "volume_change_per_unit_strain": 0.41, "band_gap_eV": [5.696, 5.685, 5.658], "rise_of_the_valence_top_beyond_its_mean_slope_meV": [5, 0, 8], "charge_+1": {"direction": ["[1 0 1]", null, "[1 1 0]"], "change_in_formation_energy_meV": [-175, 0, 32], "the_same_at_the_conduction_band_meV": [-164, 0, 4], "mean_distance_from_Al_to_its_5_nearest_O_Å": [1.94, 1.945, 1.945], "mean_distance_from_Ge_to_its_4_nearest_O_Å": [1.8, 1.8, 1.799]}, "charge_-1": {"direction": ["[0 1 1]", null, "[0 1 -1]"], "change_in_formation_energy_meV": [-69, 0, -18], "mean_distance_from_Ge_to_its_3_nearest_O_Å": [1.978, 1.979, 1.978], "mean_distance_from_Al_to_its_4_nearest_O_Å": [1.838, 1.841, 1.842]}, "(+1/-1)_between_different_centres_above_the_valence_band_eV": [3.692, 3.639, 3.614]}}, "run_times": ["HSE06 relaxation and search for lower states of the perfect supercell, in the DFT code (160 atoms): 39 s on one H200.", "HSE06 relaxation and search for lower states, in the DFT code, 2 runs (160 atoms): 41 to 46 s each on one H100.", "HSE06 relaxations and searches for lower states under strain of the perfect supercell, in the DFT code, 6 runs (160 atoms): 62 to 134 s each on one H200.", "HSE06 relaxations and searches for lower states under strain of the perfect supercell, in the DFT code, 2 runs (160 atoms): 76 to 123 s each on one H100.", "HSE06 relaxations and searches for lower states under strain, in the DFT code, 2 runs (160 atoms): 289 to 296 s each on one H100.", "DD-r²SCAN relaxation and search for lower states of the perfect supercell, in the DFT code (160 atoms): 51 s on one H200.", "DD-r²SCAN relaxation and search for lower states, in the DFT code, 2 runs (160 atoms): 59 to 64 s each on one H100.", "r²SCAN relaxation and search for lower states of the perfect supercell, in the DFT code (160 atoms): 117 s on 16 vCPUs (AMD EPYC).", "r²SCAN relaxation and search for lower states, in the DFT code, 2 runs (160 atoms): 242 to 321 s each on 16 vCPUs (AMD EPYC 9755, Intel Xeon 6975P-C)."]}